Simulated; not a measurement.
{"formula": "SrNb4O11", "space_group": "P6_322", "property": "phonon spectrum", "method": {"name": "harmonic phonons by finite displacements in r²SCAN", "program": "Our DFT code for the forces and phonopy 4.13 for the interpolation, with our own scripts for the force constants and sums", "known_error": "In our tests of r²SCAN, 11 of 136 crystals with a measured structure had an imaginary mode, and in 7 crystals whose lowest mode was at 20i to 73i cm⁻¹, VASP's lay within 9 cm⁻¹ of it."}, "notes": ["The LO–TO splitting is from Born charges and ε∞ found by perturbation theory in our DFT code with r²SCAN.", "The zone's boundary is listed only where a wave doubles the cell.", "A negative frequency is an imaginary one.", "Wavevectors q are in the reciprocal axes of the conventional cell.", "The remaining notes are on the crystal's structure and ground state.", "In a wide-gap oxide of Ti, V, Nb, Ta, Mo or W, the gap in r²SCAN is typically 0 to 15% below the measured edge of absorption, by our tests."], "caution": "Some of these results are doubtful; see the notes after them.", "values": {"has_imaginary_modes": true, "most_imaginary_frequency_cm-1": -28, "most_imaginary_at": "q = (1/8, 1/8, 0)", "highest_frequency_cm-1": 882, "optical_frequencies_at_gamma_cm-1": [64, 77, 77, 96, 96, 107, 107, 115, 115, 137, 144, 144, 165, 165, 167, 170, 188, 188, 191, 191, 197, 197, 200, 207, 211, 218, 222, 223, 223, 230, 230, 232, 255, 255, 273, 273, 285, 287, 292, 320, 320, 321, 321, 328, 334, 334, 335, 346, 350, 353, 353, 373, 380, 380, 382, 382, 409, 409, 409, 420, 420, 423, 450, 450, 452, 452, 466, 469, 472, 480, 480, 510, 532, 532, 536, 538, 555, 567, 578, 578, 588, 588, 607, 607, 621, 621, 822, 838, 838, 843, 843, 873, 882], "frequencies_at_zone_boundary_cm-1": {"M": [15, 53, 70, 84, 95, 96, 99, 105, 113, 115, 118, 128, 137, 145, 146, 157, 170, 173, 174, 176, 176, 182, 196, 199, 202, 202, 207, 209, 215, 217, 219, 225, 231, 231, 240, 252, 259, 260, 264, 286, 292, 294, 306, 310, 324, 326, 327, 332, 335, 340, 346, 348, 355, 358, 374, 374, 390, 398, 408, 419, 423, 425, 433, 434, 438, 440, 442, 447, 467, 473, 475, 490, 491, 523, 525, 527, 546, 549, 565, 566, 572, 585, 593, 601, 607, 615, 651, 651, 754, 774, 811, 826, 833, 864, 870, 882], "L": [41, 41, 62, 62, 95, 95, 100, 100, 118, 118, 140, 140, 142, 142, 146, 146, 165, 165, 175, 175, 187, 187, 193, 193, 200, 200, 210, 210, 218, 218, 223, 223, 226, 226, 252, 252, 263, 263, 276, 276, 293, 293, 303, 303, 312, 312, 332, 332, 339, 339, 353, 353, 361, 361, 369, 369, 396, 396, 413, 413, 423, 423, 429, 429, 442, 442, 456, 456, 473, 473, 483, 483, 499, 499, 527, 527, 542, 542, 568, 568, 577, 577, 596, 596, 612, 612, 651, 651, 764, 764, 814, 814, 854, 854, 876, 876], "A": [48, 48, 57, 57, 83, 83, 106, 106, 106, 106, 112, 112, 142, 142, 161, 161, 162, 162, 176, 176, 193, 193, 195, 195, 200, 200, 218, 218, 219, 219, 228, 228, 232, 232, 247, 247, 274, 274, 302, 302, 302, 302, 310, 310, 320, 320, 333, 333, 340, 340, 350, 350, 359, 359, 373, 373, 378, 378, 406, 406, 419, 419, 427, 427, 438, 438, 446, 446, 469, 469, 483, 483, 509, 509, 510, 510, 537, 537, 562, 562, 581, 581, 586, 586, 610, 610, 620, 620, 826, 826, 839, 839, 841, 841, 878, 878]}, "dispersion_cm-1": {"(ζ, 0, 0)": {"ζ = 0": [0, 0, 0, 64, 77, 77, 96, 107, 107, 114, 115, 129, 137, 144, 144, 165, 167, 170, 188, 188, 191, 191, "…", 838, 843, 843, 870, 873, 882], "ζ = 1/12*": [-8, 20, 27, 65, 78, 79, 100, 106, 107, 113, 114, 127, 136, 147, 151, "…", 841, 849, 866, 875, 881], "ζ = 1/4*": [43, 46, 64, 72, 81, 92, 100, 103, 112, 113, 116, 124, 134, 156, 160, "…", 834, 851, 861, 875, 880], "ζ = 1/2": [15, 53, 70, 84, 95, 96, 99, 105, 113, 115, 118, 128, 137, 145, 146, "…", 826, 833, 864, 870, 882]}, "(ζ, ζ, 0)": {"ζ = 0": [0, 0, 0, 64, 77, 77, 96, 107, 107, 114, 115, 129, 137, 144, 144, 165, 167, 170, 188, 188, 191, 191, "…", 838, 843, 843, 870, 873, 882], "ζ = 1/8": [-28, 48, 55, 76, 77, 92, 100, 105, 106, 112, 120, 124, 138, 154, 163, "…", 835, 852, 860, 877, 880], "ζ = 1/3*": [40, 40, 49, 49, 69, 90, 90, 93, 110, 124, 124, 128, 139, 143, 143, 154, 154, 174, 182, 182, 192, 192, "…", 756, 767, 818, 818, 844, 844, 875, 875], "ζ = 1/2": [15, 53, 70, 84, 95, 96, 99, 105, 113, 115, 118, 128, 137, 145, 146, "…", 826, 833, 864, 870, 882]}, "(0, 0, ζ)": {"ζ = 0": [0, 0, 0, 77, 77, 96, 96, 107, 107, 115, 115, 133, 137, 144, 144, 165, 165, 170, 188, 188, 191, 191, 197, 197, 199, 207, "…", 830, 838, 838, 843, 843, 873, 882], "ζ = 1/4*": [26, 29, 57, 66, 75, 76, 99, 104, 107, 108, 129, 132, 135, 145, 154, "…", 839, 841, 842, 875, 881], "ζ = 1/2": [48, 48, 57, 57, 83, 83, 106, 106, 107, 107, 112, 112, 142, 142, 161, 161, 162, 162, 176, 176, 193, 193, 195, 195, 201, 201, 218, 218, 219, 219, "…", 620, 620, 826, 826, 839, 839, 841, 841, 878, 878]}}, "density_of_states": {"bin_width_cm-1": 50, "percent_of_modes": [2, 5, 8, 10, 12, 6, 10, 7, 9, 7, 5, 7, 3, 1, 0, 2, 3, 4], "percent_imaginary": "<0.1"}, "mean_frequency_cm-1": null, "zero_point_energy_meV_per_atom": null, "vibrational_entropy_J_per_K_mol_atoms": null, "isochoric_heat_capacity_J_per_K_mol_atoms": null}, "structure": {"cell": {"a": 6.28, "c": 12.35}, "sites": [["Sr", "2c", "1/3", "2/3", 0.25], ["Nb", "2d", "1/3", "2/3", 0.75], ["Nb", "6g", 0.6446, 0, 0], ["O", "4f", "1/3", "2/3", 0.0346], ["O", "6g", 0.2425, 0, 0], ["O", "12i", 0.0626, 0.4367, 0.6538]], "relaxed_in": "r²SCAN", "starting_structure": "a guess, made by putting other elements into another crystal's structure, and relaxing or resizing it with learned potentials"}, "ground_state": {"method": "r²SCAN", "program": "our DFT code", "energy_above_hull_meV_per_atom": 0, "magnetic_order": "none"}, "notes_on_the_results": {"notes": ["The force constants are from frozen waves at 4 distinct wavevectors, on a superlattice that is at least 12 Å across. One more wave was calculated, where the interpolation was imaginary.", "There are imaginary modes at 1 of the 5 wavevectors that were calculated. The lowest calculated mode is 28i cm⁻¹ at q = (1/8, 1/8, 0). It has 65% of its kinetic energy on Nb and 27% on O, and moves the atoms mostly perpendicular to c. O moves furthest. So the crystal would distort at 0 K, unless zero-point motion prevents it. Heat can make such a structure stable, which harmonic phonons can't show.", "The optical frequencies at Γ are without the shift of the longitudinal modes, which takes none above the highest.", "The sums over the modes don't count as values, since they need every mode to be real. With every imaginary mode taken as a real one of the same size, the sums over the zone give a mean frequency of 364 cm⁻¹, a zero-point energy of 67.7 meV per atom, and at 298 K an entropy of 19.4 and a heat capacity of 18.9 J/(K·mol of atoms). The lowest gap in the spectrum runs from 672 to 740 cm⁻¹.", "The dispersion's lines are in the reciprocal axes of the conventional cell, and run from Γ up to the wave that doubles the primitive cell. A point with * is interpolated, which is least sure for the lowest branches, and can make a real mode imaginary. At ζ = 0 the longitudinal modes have their shift for that direction. Here the interpolation may well make the lowest modes too soft. Only the lowest and the highest modes are listed, and … stands for the rest."]}, "run_times": {"this_property": ["Our DFT code, r²SCAN single point, 107 runs: from 24 s (32 atoms, 144 k-points) to 6.3 min (256 atoms, 8 k-points) on 16 vCPUs, summing to 4.4 h.", "Our DFT code, r²SCAN single point (32 atoms, 64 k-points): 62 s on 4 vCPUs (AMD EPYC).", "Our DFT code, r²SCAN DFPT permittivity and Born charges with their ground state (32 atoms, 32 k-points, further k-points of its own for the field's response): 28 s on 16 vCPUs (AMD EPYC).", "phonopy, phonon spectrum and thermal properties from given force constants (32 atoms): 14 s on 4 vCPUs (Intel Xeon).", "phonopy, phonon density of states from given force constants (32 atoms): 3 s on 4 vCPUs (Intel Xeon).", "phonopy, phonon dispersion from given force constants (32 atoms): 2 s on 4 vCPUs (Intel Xeon).", "Together these used 70 vCPU-hours."]}}